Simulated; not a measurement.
{"reaction": "AlH2(CH3) + H2 → AlH3 + CH4", "what": "Hydrogenolysis in the gas: one H of H2 takes the place of CH3 on Al, and that leaves with the other.", "about": "One reaction of two uncharged molecules in the gas. The first is a precursor for atomic layer or chemical vapour deposition, a fragment of one or the product of its earlier exchanges, and the other a co-reactant, etchant, by-product or radical that it may meet. Such reactions run where doses overlap, and are only analogues of those on a surface. The reaction was listed by rule, so the same pair may react faster in another way, and its molecules may never have been made. Each is taken as a monomer, though some, such as BH3 and many of Al's, dimerise. Formulas show which atoms are joined, and no multiple bonds.", "method": {"program": "PySCF 2.15.1, in Gaussian basis sets with density fitting. Elements beyond Kr have scalar-relativistic core potentials, and lighter ones no relativity.", "search": "The learned potential OrbMol-v2 searched each molecule's shapes, conformers and spins. It sought the path from random guesses with the bonds half made, and by drawing the free molecules together, and followed each saddle down on both sides. Isomers of one complex are taken to interconvert freely.", "structures": "The lowest few forms of each molecule and the lowest path's saddles were relaxed in ωB97X-D3(BJ), in def2-TZVP with def2-SVP on C and H. So were that path's intermediates, and the reactants' complex and the deepest one where the potential binds them by over 34 kJ/mol, in one whole spin. That functional also gave the harmonic vibrations (by finite differences), the dipoles, the Mayer bond orders and the Hirshfeld charges, whose free atoms are spherical, spin-restricted Hartree–Fock ones.", "energies": "Single points on those structures in def2-TZVPD, with no counterpoise correction. ωB97M-V is the main method, and each molecule has the spin that is lowest in it. Open shells are unrestricted, and so is a singlet saddle, pair's complex or molecule with a partly filled d shell, where ωB97X-D3(BJ) finds that lower. Those states were tested for stability only in that functional, from which the others start. The d⁰ molecules of Cr, Ru and Os were tested too, unless a doubt says otherwise, but are taken as open shells only where all four functionals prefer that by 8 kJ/mol or more, since exact exchange favours it. Other singlet molecules are restricted and untested. r²SCAN has no exact exchange, and usually puts barriers too low. Spin–orbit coupling is left out, but for the levels of free O, OH and halogen atoms, which are from separate first-order PBE0 runs in our DFT code.", "CCSD(T)": "On restricted Hartree–Fock orbitals with a frozen core, in def2-TZVPP, plus MP2's change on going to def2-QZVPP. It isn't extrapolated to a complete basis. Transition metals' outer s and p shells, and the d shells of Ga to Br and In to I, are correlated in these valence bases with no counterpoise correction, which overbinds their saddles and complexes (by up to 26 kJ/mol, or 39%, in a few tests in MP2).", "thermal_terms": "Ideal gases at 1 bar, of rigid rotors with unscaled harmonic vibrations, each in one conformer. The entropy of modes under about 100 cm⁻¹ is damped by Grimme's formula. All the methods share these terms.", "rates": "Transition-state theory from the free reactants over each saddle, with Eckart's tunnelling. That is in series with their meeting, as hard spheres 5 Å across, and with the products' parting, by detailed balance with such a meeting (or for a single product, with its falling apart at kT/h). They're forward rates, in the limit of high pressure, with any complex in a steady state. An error of 10 kJ/mol changes one eightfold at 300 °C. The shared entropies' error can be tenfold too, and isn't in the spread."}, "known_errors": ["Against measurements on small molecules, ωB97M-V missed three of our five marks. Its reaction enthalpies are off by 7 kJ/mol on average (8%) in 27 cases with no transition metal, which passed, and by 20 (24%) in 14 with one, which missed. Its 16 rates of abstraction are off threefold on average, which passed. Its 12 other rates are off twentyfold, and their changes between like cases by 106%, which missed. The worst are its only two of transition metals: Ti(NMe2)4 with NH3 is ten million times too slow, for no known reason, and Fe(CO)4 with H2, which changes spin, 20,000 times too fast. Its 20 activation energies are off by 7 kJ/mol (42%), which missed. In that order CCSD(T), which lacks that Ti case, is off by 6%, 16%, elevenfold, eightfold and 21%. Four more cases have no calculated rate. Nearly all the rates are of silanes and germanes, and none is of Mo, W, Ru, Rh or Ir, nor of an exchange between centres, a silylation, an addition to an oxo or a transfer of O.", "In 47 random cases with a rate, most of them small, a separate search from other random starts gave one over ten times higher in 1 (2%), by 300,000 times, and over ten times lower in 2.", "DFT refines only the potential's lowest saddle for a stage, unless that fails. "], "molecules": {"AlH2(CH3)": {"spin": "singlet", "reacting_bonds": ["Al–C 1.95 Å, order 1.07"], "charges_e": ["Al +0.52"], "dipole_D": 0.82, "symmetry_number": 2}, "H2": {"spin": "singlet", "reacting_bonds": ["H–H 0.76 Å, order 1.00"], "dipole_D": 0.0, "symmetry_number": 2}, "AlH3": {"spin": "singlet", "reacting_bonds": ["Al–H 1.59 Å, order 0.95"], "charges_e": ["Al +0.49"], "dipole_D": 0.0, "symmetry_number": 6}, "CH4": {"spin": "singlet", "reacting_bonds": ["H–C 1.10 Å, order 1.00"], "dipole_D": 0.0, "symmetry_number": 12}}, "reaction_enthalpy_at_298_K_kJ_mol": {"ωB97M-V": -13.0, "PW6B95-D3(BJ)": -14.3, "PBE0-D3(BJ)": -13.3, "r²SCAN-D4": -9.4, "CCSD(T)": -13.9, "range": "4.9 kJ/mol, 38% of their mean size", "signs": "agree"}, "of_which_zero_point_kJ_mol": 13.7, "reaction_entropy_at_298_K_J_mol_K": -7.2, "ωB97M-V_reaction_free_energy_at_1_bar_kJ_mol": {"100 °C": -10.5, "200 °C": -9.6, "300 °C": -8.4, "400 °C": -7.0}, "paths": [{"whole_spin": "singlet", "tries": 192, "path": "The lowest found. A lower one may exist.", "stages": [{"saddle_between": "the reactants' complex and the products' complex, by descents in DFT", "imaginary_mode_cm-1": "1426i", "enthalpy_over_the_free_reactants_at_298_K_kJ_mol": {"ωB97M-V": 110.4, "PW6B95-D3(BJ)": 104.2, "PBE0-D3(BJ)": 91.1, "r²SCAN-D4": 87.8, "CCSD(T)": 114.7, "range": "26.9 kJ/mol, 26% of their mean size", "signs": "agree"}, "of_which_zero_point_kJ_mol": 14.7, "entropy_at_298_K_J_mol_K": -123.1, "parting": ["Al–C 2.13 Å, order 0.66", "H–H 1.06 Å, order 0.39"], "forming": ["Al–H 1.74 Å, order 0.49", "H–C 1.48 Å, order 0.30"], "other_bonds_between_the_two": ["Al–H 1.66 Å, order 0.32"], "charge_on_the_first_reactants_atoms_e": 0.01, "structure_Å": "Al 0.00 0.00 0.00; C 1.82 -0.21 1.09; H 1.46 -1.17 1.49; H 2.76 -0.43 0.56; H 2.02 0.44 1.95; H -0.02 -1.01 -1.21; H -1.17 0.39 0.99; H 0.81 1.46 -0.51; H 1.40 0.87 0.17"}]}], "rates": {"°C": [100, 200, 300, 400], "log10_rate_constant_cm3_per_molecule_and_s": {"ωB97M-V": [-27.6, -24.5, -22.4, -20.9], "PW6B95-D3(BJ)": [-26.7, -23.8, -21.8, -20.4], "PBE0-D3(BJ)": [-24.9, -22.4, -20.6, -19.4], "r²SCAN-D4": [-24.4, -22.0, -20.3, -19.1], "CCSD(T)": [-28.2, -25.0, -22.8, -21.2], "range": [3.8, 3.0, 2.5, 2.1]}, "ωB97M-V_log10_chance_per_collision": [-18.8, -15.7, -13.7, -12.2], "ωB97M-V_limited_at_300_°C_by": "a saddle", "ωB97M-V_tunnelling_factor_at_the_highest_saddle": [5.3, 2.5, 1.8, 1.5]}, "run_times": ["search over shapes, conformers and spins, with the learned potential OrbMol-v2, 4 runs (2 to 7 atoms): 9 to 23 s each on 4 vCPUs (AMD EPYC, Intel Xeon).", "ωB97X-D3(BJ) relaxations and vibrations, and single points in four functionals, in PySCF, 4 runs (2 to 7 atoms): 8 to 45 s each on 4 vCPUs (AMD EPYC).", "search for a reaction's path, with the learned potential OrbMol-v2, 2 runs (9 atoms): 123 to 216 s each on 16 vCPUs (AMD EPYC).", "ωB97X-D3(BJ) saddle search and vibrations, and single points in four functionals, in PySCF (9 atoms): 149 s on 4 vCPUs (AMD EPYC).", "CCSD(T) in a triple-zeta basis, and MP2 in that and a quadruple-zeta one, in PySCF, 5 runs (2 to 9 atoms): 4 to 77 s each on 4 vCPUs (AMD EPYC)."]}